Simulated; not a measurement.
{"formula": "NaMgPO4", "space_group": "Pnma", "property": "effective masses", "method": {"name": "r²SCAN without spin–orbit coupling or phonons, as the bare bands' conductivity masses, averaged over each edge's carriers at 300 K", "program": "The DFT code and BoltzTraP2 26.3.1", "known_error": "We have no test on bands as narrow as its holes', whose masses depend strongly on the functional, and whose real carriers often hop as small polarons, while in our tests the electrons' masses of 12 semiconductors were 8% off HSE06's."}, "notes": ["A carrier's mass is the harmonic mean over directions.", "The distance to the next band is the least at one k-point, among the states within 0.1 eV of the edge.", "Values are capped at 50 mₑ. A heavier mass is only rough, and the interpolation's noise can make it far too light.", "The remaining notes are on the crystal's structure and ground state.", "The gap in r²SCAN is typically 20 to 30% too narrow, by our tests."], "values": {"electron_mass_mₑ": 0.49, "electron_masses_by_direction_mₑ": {"along b": 0.48, "along a": 0.49, "along c": 0.5}, "electron_density_of_states_mass_mₑ": 0.48, "effective_density_of_conduction_states_at_300_K_per_cm3": 8.4e+18, "conduction_bottom_at": "Γ", "distance_to_the_next_conduction_band_eV": 1.43, "hole_mass_mₑ": 7.1, "hole_masses_by_direction_mₑ": {"along b": 2.6, "along a": 30, "along c": "over 50"}, "hole_density_of_states_mass_mₑ": 18, "effective_density_of_valence_states_at_300_K_per_cm3": 1.9e+21, "valence_top_at": "Γ", "distance_to_the_next_valence_band_eV": 0.0}, "structure": {"cell": {"a": 10.264, "b": 6.139, "c": 4.919}, "sites": [["Na", "4a", 0, 0, 0], ["Mg", "4c", 0.2185, 0.25, 0.4971], ["P", "4c", 0.3923, 0.25, 0.9408], ["O", "4c", 0.0357, 0.25, 0.6526], ["O", "4c", 0.3825, 0.25, 0.2506], ["O", "8d", 0.1775, 0.5522, 0.3071]], "relaxed_in": "r²SCAN", "starting_structure": "a guess, made by putting other elements into another crystal's structure, and relaxing or resizing it with learned potentials"}, "ground_state": {"method": "r²SCAN", "program": "dft", "energy_above_hull_meV_per_atom": 0, "magnetic_order": "none"}, "notes_on_the_results": {"notes": ["Holes, whose edge lies at Γ: 2.65 mₑ along b, 30.5 along a and 81 along c, with a harmonic mean of 7.10. Their density-of-states mass, with all bands and valleys, is 17.9 mₑ. At the edge's own wavevector, the next band lies 0.07 eV lower. Among the states within 0.1 eV of the edge, that vertical distance falls to zero."]}, "run_times": {"this_property": ["r²SCAN single point with band energies, 5 runs (28 atoms, 36 k-points): from 6 s (bands at 42 k-points) to 18 s (bands at 137 k-points) on 16 vCPUs, summing to 64 s.", "r²SCAN single point with band energies (28 atoms, 36 k-points, bands at 1 k-point): 28 s on 4 vCPUs (Intel Xeon).", "BoltzTraP2, band interpolation and Boltzmann transport (28 atoms, 9 bands, 389 irreducible k-points): 5 s on 4 vCPUs (Intel Xeon).", "Together these used 19 vCPU-minutes."]}}